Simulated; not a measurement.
{"formula": "SrMoO3(SeO3)", "space_group": "P-1", "property": "effective masses", "method": {"name": "r²SCAN without spin–orbit coupling or phonons, as the bare bands' conductivity masses, averaged over each edge's carriers at 300 K", "program": "The DFT code and BoltzTraP2 26.3.1", "known_error": "We have no test on bands as narrow as its holes', whose masses depend strongly on the functional, and whose real carriers often hop as small polarons, while in our tests the electrons' masses of 12 semiconductors were 8% off HSE06's."}, "notes": ["A carrier's mass is the harmonic mean over directions.", "The distance to the next band is the least at one k-point, among the states within 0.1 eV of the edge.", "A density-of-states mass gives the effective density of states at 300 K, and can lie under the conductivity mass where a band isn't parabolic.", "Values are capped at 50 mₑ. A heavier mass is only rough, and the interpolation's noise can make it far too light.", "Coordinates of k are in the reciprocal axes of the conventional cell.", "The remaining notes are on the crystal's structure and ground state.", "The gap in r²SCAN is typically 20 to 30% too narrow, by our tests."], "values": {"electron_mass_mₑ": 2.4, "electron_masses_by_direction_mₑ": {"along b": 0.82, "at 13° from the normal to the ab plane": "over 50", "at 13° from a": "over 50"}, "electron_density_of_states_mass_mₑ": 7.5, "effective_density_of_conduction_states_at_300_K_per_cm3": 5.2e+20, "conduction_bottom_at": "zone-boundary point k = (0, 0.5, 0)", "distance_to_the_next_conduction_band_eV": 0.0, "hole_mass_mₑ": 12, "hole_masses_by_direction_mₑ": {"at 11° from c": 8.2, "at 6° from [1−10]": 11, "at 27° from [110]": 23}, "hole_density_of_states_mass_mₑ": 9.3, "effective_density_of_valence_states_at_300_K_per_cm3": 7.1e+20, "valence_top_at": "zone-boundary point k = (0, 0, 0.5)", "distance_to_the_next_valence_band_eV": 0.01}, "structure": {"cell": {"a": 6.861, "b": 7.229, "c": 10.826, "alpha": 80.73, "beta": 78.49, "gamma": 89.42}, "sites": [["Sr", "2i", 0.1571, 0.2111, 0.1537], ["Sr", "2i", 0.2606, 0.3604, 0.488], ["Mo", "2i", 0.3345, 0.0553, 0.7936], ["Mo", "2i", 0.3335, 0.5496, 0.8022], ["Se", "2i", 0.1214, 0.6918, 0.2143], ["Se", "2i", 0.2178, 0.8571, 0.528], ["O", "2i", 0.012, 0.109, 0.8051], ["O", "2i", 0.0187, 0.1817, 0.393], ["O", "2i", 0.0216, 0.4781, 0.8228], ["O", "2i", 0.0817, 0.6304, 0.3745], ["O", "2i", 0.2304, 0.7855, 0.8235], ["O", "2i", 0.2924, 0.0665, 0.9537], ["O", "2i", 0.3016, 0.0284, 0.6013], ["O", "2i", 0.3224, 0.4457, 0.9568], ["O", "2i", 0.3342, 0.6557, 0.5875], ["O", "2i", 0.3619, 0.3141, 0.7248], ["O", "2i", 0.4128, 0.3889, 0.2467], ["O", "2i", 0.4192, 0.0067, 0.2379]], "relaxed_in": "r²SCAN", "starting_structure": "a guess, made by putting other elements into another crystal's structure, and relaxing or resizing it with learned potentials"}, "ground_state": {"method": "r²SCAN", "program": "dft", "energy_above_hull_meV_per_atom": 0, "magnetic_order": "none"}, "notes_on_the_results": {"notes": ["Electrons, whose edge lies at the zone-boundary point k = (0, 0.5, 0): 0.82 mₑ along b, 58 at 13° from the normal to the ab plane and 180 at 13° from a, with a harmonic mean of 2.41. Their density-of-states mass, with all bands and valleys, is 7.53 mₑ. At the edge's own wavevector, the next band lies 0.05 eV higher. Among the states within 0.1 eV of the edge, that vertical distance falls to zero."]}, "run_times": {"this_property": ["r²SCAN single point with band energies, 5 runs (36 atoms, 24 k-points): from 21 s (bands at 61 k-points) to 74 s (bands at 320 k-points) on 16 vCPUs (AMD EPYC), summing to 4.3 min.", "BoltzTraP2, band interpolation and Boltzmann transport (36 atoms, 8 bands, 590 irreducible k-points): 7 s on 4 vCPUs (AMD EPYC).", "Together these used 70 vCPU-minutes."]}}